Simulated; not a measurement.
{"reaction": "Si(CH3)2(N(CH3)2)2 + HOSiH2OSiH2OH → Si(CH3)2(N(CH3)2)(OSiH2OSiH2OH) + HN(CH3)2", "site": "HOSiH2OSiH2OH stands for a pair of neighbouring silanols. The surface is silica.", "what": "Exchange. It breaks Si–N and H–O, and makes Si–O and H–N.", "about": "In area-selective deposition, unwanted growth often starts at a few sites or flaws of the surface that should stay bare. This is one first reaction at such a site, of a precursor, a fragment of one, an inhibitor, a co-reactant or a by-product. The second reactant is a small molecule that stands for one site of a surface, and its other groups only cap the bonds that would go on into the solid. It's free in the gas, so it lacks the solid's stiffness, crowding and neighbouring sites, and a cap that bends round and binds can set a value or a trend. Each molecule is taken as a monomer, though some dimerise, as many of Al's do. The entropies and rates are those of two free molecules, so they don't give a chance of sticking to a surface. The reaction was listed by rule, so the same pair may react faster in another way, and its molecules may never have been made. A complex may be held by a cap, and needn't be the lowest. Formulas show which atoms were joined at the start, and no multiple bonds.", "method": {"program": "PySCF 2.15.1, in Gaussian basis sets with density fitting. Elements beyond Kr have scalar-relativistic core potentials, and lighter ones no relativity.", "search": "The learned potential OrbMol-v2 searched each molecule's shapes, conformers and spins. It sought the path from random guesses with the bonds half made, and by drawing the free molecules together, and followed each saddle down on both sides. Isomers of one complex are taken to interconvert freely.", "structures": "The lowest few forms of each molecule and the lowest path's saddles were relaxed in ωB97X-D3(BJ), in def2-TZVP with def2-SVP on C and H. So were that path's intermediates, and the reactants' complex and the deepest one where the potential binds them by over 34 kJ/mol, in one whole spin. That functional also gave the harmonic vibrations (by finite differences), the dipoles, the Mayer bond orders and the Hirshfeld charges, whose free atoms are spherical, spin-restricted Hartree–Fock ones.", "energies": "Single points on those structures in def2-TZVPD, with no counterpoise correction. ωB97M-V is the main method, and each molecule has the spin that is lowest in it. Open shells are unrestricted, and so is a singlet saddle, pair's complex or molecule with a partly filled d shell, where ωB97X-D3(BJ) finds that lower. Those states were tested for stability only in that functional, from which the others start. The d⁰ molecules of Cr, Ru and Os were tested too, unless a doubt says otherwise, but are taken as open shells only where all four functionals prefer that by 8 kJ/mol or more, since exact exchange favours it. Other singlet molecules are restricted and untested. r²SCAN has no exact exchange, and usually puts barriers too low. Spin–orbit coupling is left out, but for the levels of free O, OH and halogen atoms, which are from separate first-order PBE0 runs in our DFT code.", "thermal_terms": "Ideal gases at 1 bar, of rigid rotors with unscaled harmonic vibrations, each in one conformer. The entropy of modes under about 100 cm⁻¹ is damped by Grimme's formula. All the methods share these terms.", "rates": "Transition-state theory from the free reactants over each saddle, with Eckart's tunnelling. That is in series with their meeting, as hard spheres 5 Å across, and with the products' parting, by detailed balance with such a meeting (or for a single product, with its falling apart at kT/h). They're forward rates, in the limit of high pressure, with any complex in a steady state. An error of 10 kJ/mol changes one eightfold at 300 °C. The shared entropies' error can be tenfold too, and isn't in the spread."}, "known_errors": ["Against measurements on small molecules, ωB97M-V missed three of our five marks. Its reaction enthalpies are off by 7 kJ/mol on average (8%) in 27 cases with no transition metal, which passed, and by 20 (24%) in 14 with one, which missed. Its 16 rates of abstraction are off threefold on average, which passed. Its 12 other rates are off twentyfold, and their changes between like cases by 106%, which missed. The worst are its only two of transition metals: Ti(NMe2)4 with NH3 is ten million times too slow, for no known reason, and Fe(CO)4 with H2, which changes spin, 20,000 times too fast. Its 20 activation energies are off by 7 kJ/mol (42%), which missed. In that order CCSD(T), which lacks that Ti case, is off by 6%, 16%, elevenfold, eightfold and 21%. Four more cases have no calculated rate. Nearly all the rates are of silanes and germanes, and none is of Mo, W, Ru, Rh or Ir, nor of an exchange between centres, a silylation, an addition to an oxo or a transfer of O.", "In 47 random cases with a rate, most of them small, a separate search from other random starts gave one over ten times higher in 1 (2%), by 300,000 times, and over ten times lower in 2.", "DFT refines only the potential's lowest saddle for a stage, unless that fails. ", "No site's model was checked against a measurement on a surface. So a small difference between two sites may be chance."], "molecules": {"Si(CH3)2(N(CH3)2)2": {"spin": "singlet", "reacting_bonds": ["Si–N 1.73 Å, order 1.09"], "charges_e": ["Si +0.43"], "dipole_D": 0.1, "symmetry_number": 2}, "HOSiH2OSiH2OH": {"spin": "singlet", "reacting_bonds": ["H–O 0.97 Å, order 0.93"], "dipole_D": 2.44, "symmetry_number": 1}, "Si(CH3)2(N(CH3)2)(OSiH2OSiH2OH)": {"spin": "singlet", "reacting_bonds": ["Si–O 1.64 Å, order 1.11"], "charges_e": ["Si +0.48"], "dipole_D": 3.46, "symmetry_number": 1}, "HN(CH3)2": {"spin": "singlet", "reacting_bonds": ["H–N 1.01 Å, order 0.98"], "dipole_D": 1.07, "symmetry_number": 1}}, "reaction_enthalpy_at_298_K_kJ_mol": {"ωB97M-V": -93.1, "PW6B95-D3(BJ)": -93.5, "PBE0-D3(BJ)": -94.6, "r²SCAN-D4": -99.6, "range": "6.5 kJ/mol, 7% of their mean size", "signs": "agree"}, "of_which_zero_point_kJ_mol": 7.0, "reaction_entropy_at_298_K_J_mol_K": -30.6, "ωB97M-V_reaction_free_energy_at_1_bar_kJ_mol": {"100 °C": -81.9, "200 °C": -78.9, "300 °C": -75.7, "400 °C": -72.5}, "paths": [{"whole_spin": "singlet", "tries": 224, "path": "The lowest found. A lower one may exist.", "stages": [{"saddle_between": "the reactants' complex and the products' complex, by descents on the potential, whose saddle is like this one", "imaginary_mode_cm-1": "114i", "enthalpy_over_the_free_reactants_at_298_K_kJ_mol": {"ωB97M-V": 19.5, "PW6B95-D3(BJ)": 20.0, "PBE0-D3(BJ)": 21.3, "r²SCAN-D4": 18.8, "range": "2.5 kJ/mol, 13% of their mean size", "signs": "agree"}, "of_which_zero_point_kJ_mol": 17.6, "entropy_at_298_K_J_mol_K": -230.1, "parting": ["Si–N 1.94 Å, order 0.71", "H–O 1.77 Å, order 0.08"], "forming": ["Si–O 2.23 Å, order 0.32", "H–N 1.03 Å, order 0.89"], "charge_on_the_first_reactants_atoms_e": 0.38, "structure_Å": "C 0.00 0.00 0.00; H -0.05 0.22 1.09; H -0.55 0.79 -0.52; H 1.07 0.09 -0.30; N -0.53 -1.31 -0.31; C 0.28 -2.35 0.30; H 0.29 -2.26 1.41; H -0.10 -3.35 0.05; H 1.33 -2.30 -0.03; Si -1.91 -1.64 -1.35; C -2.57 -3.25 -0.66; H -2.31 -4.12 -1.27; H -2.23 -3.42 0.37; H -3.66 -3.18 -0.67; C -2.92 -0.07 -1.26; H -2.91 0.50 -2.20; H -3.96 -0.37 -1.09; H -2.62 0.59 -0.43; N -0.90 -1.73 -3.00; C -0.06 -0.55 -3.25; H 0.35 -0.59 -4.27; H 0.76 -0.53 -2.52; H -0.66 0.36 -3.13; C -0.12 -2.99 -3.13; H 0.39 -3.01 -4.10; H 0.62 -3.03 -2.32; H -0.80 -3.85 -3.06; O -3.04 -4.70 -3.89; H -2.95 -3.77 -3.57; Si -4.66 -4.96 -4.09; H -4.93 -5.38 -5.49; H -5.13 -6.02 -3.17; O -5.45 -3.56 -3.78; Si -4.91 -2.12 -3.17; H -5.59 -1.93 -1.86; H -5.39 -1.06 -4.10; O -3.31 -2.14 -3.03; H -1.69 -1.76 -3.66"}], "lowest_complexes_found": [{"what": "the products' complex", "enthalpy_over_the_free_reactants_at_298_K_kJ_mol": {"ωB97M-V": -128.7, "PW6B95-D3(BJ)": -127.5, "PBE0-D3(BJ)": -134.7, "r²SCAN-D4": -137.4, "range": "9.9 kJ/mol, 7% of their mean size", "signs": "agree"}, "entropy_at_298_K_J_mol_K": -190.7, "parting": ["Si–N 3.76 Å, order 0.00", "H–O 2.82 Å, order 0.00"], "forming": ["Si–O 1.65 Å, order 1.06", "H–N 1.02 Å, order 0.93"], "other_bonds_between_the_two": ["N–H 1.70 Å, order 0.12"], "charge_on_the_first_reactants_atoms_e": 0.27}, {"what": "the reactants' complex", "enthalpy_over_the_free_reactants_at_298_K_kJ_mol": {"ωB97M-V": -61.1, "PW6B95-D3(BJ)": -52.6, "PBE0-D3(BJ)": -64.7, "r²SCAN-D4": -66.9, "range": "14.3 kJ/mol, 23% of their mean size", "signs": "agree"}, "entropy_at_298_K_J_mol_K": -215.0, "parting": ["Si–N 1.75 Å, order 0.97", "H–O 0.99 Å, order 0.86"], "forming": ["Si–O 3.84 Å, order 0.00", "H–N 1.79 Å, order 0.09"], "charge_on_the_first_reactants_atoms_e": 0.24}]}], "rates": {"°C": [100, 200, 300, 400], "log10_rate_constant_cm3_per_molecule_and_s": {"ωB97M-V": [-21.2, -20.5, -20.0, -19.6], "PW6B95-D3(BJ)": [-21.2, -20.5, -20.0, -19.6], "PBE0-D3(BJ)": [-21.4, -20.7, -20.1, -19.7], "r²SCAN-D4": [-21.1, -20.4, -19.9, -19.5], "range": [0.3, 0.3, 0.2, 0.2]}, "ωB97M-V_log10_chance_per_collision": [-11.6, -10.9, -10.5, -10.2], "ωB97M-V_limited_at_300_°C_by": "a saddle", "ωB97M-V_tunnelling_factor_at_the_highest_saddle": [1.0, 1.0, 1.0, 1.0]}, "doubts": ["Some of these results are doubtful; see the notes after them."], "notes_on_the_results": {"doubts": ["The proton passes straight from the first OH. ", "On the potential the singlet saddle's descent towards the products stops in a strained form, about 100 kJ/mol over them. The way between the two wasn't sought, so the barrier may be higher."]}, "run_times": ["search over shapes, conformers and spins, with the learned potential OrbMol-v2, 2 runs (27 to 28 atoms): 131 to 237 s each on 16 vCPUs (AMD EPYC).", "ωB97X-D3(BJ) relaxations and vibrations, and single points in four functionals, in PySCF, 2 runs (11 to 27 atoms): 267 to 2,065 s each on 8 vCPUs (AMD EPYC).", "search over shapes, conformers and spins, with the learned potential OrbMol-v2, 2 runs (10 to 11 atoms): 25 to 36 s each on 4 vCPUs (AMD EPYC, Intel Xeon).", "ωB97X-D3(BJ) relaxations and vibrations, and single points in four functionals, in PySCF (28 atoms): 3,456 s on 16 vCPUs (Intel Xeon).", "ωB97X-D3(BJ) relaxations and vibrations, and single points in four functionals, in PySCF (10 atoms): 95 s on 4 vCPUs (AMD EPYC).", "search for a reaction's path, with the learned potential OrbMol-v2, 2 runs (38 atoms): 2,119 to 2,690 s each on 16 vCPUs (AMD EPYC).", "ωB97X-D3(BJ) saddle search and vibrations, and single points in four functionals, in PySCF (38 atoms): 5,251 s on 32 vCPUs (Intel Xeon).", "ωB97X-D3(BJ) relaxation of a complex, its vibrations, and single points in four functionals, in PySCF, 2 runs (38 atoms): 5,664 to 7,478 s each on 32 vCPUs (AMD EPYC, Intel Xeon)."]}